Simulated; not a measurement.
{"material": "C2/c Ta₂O₅(100) on Pbca HfO₂(011)", "family": "junctions of semiconductors and insulators", "design": {"substrate": "HfO2 Pbca", "film": "Ta2O5", "fit": 1}, "method": "One abrupt interface between two stoichiometric slabs in vacuum, at 0 K, with the film strained to the substrate. Indices are on the axes of each space group's standard setting. Each crystal was relaxed beforehand in r²SCAN+rVV10 in VASP. The learned potential PET-MAD ranked its faces and endings, and with D3 chose the arrangement, and but for magnetic metals and some other magnets set the film's thinning and inner displacements and each slab's far face, which DFT holds as they are. r²SCAN+rVV10 in our DFT code (PAW, 480 eV, dipole correction) relaxed up to 6 Å on each side of the interface, and the same atoms of each slab alone, for up to three pairs of endings. The values are those of the pair with the highest work of separation less the cost of its two cuts, which is the potential's less what the bare slabs gain in DFT. Band edges are those of the unstrained bulk crystals in HSE06, plus any spin–orbit shift from r²SCAN in VASP, lined up by the atoms' potentials in each slab's middle, and followed to the interface along any field there.", "check_against_measurements": {"summary": "The valence offsets were compared with published measurements on 103 pairs, whatever face was measured, and the conduction offsets on 40, many of them derived from measured gaps. They were 0.91 and 0.93 eV off (root mean square). Half of the valence offsets were within 0.38 eV, but 19 missed by over 1 eV, and the worst by 3.9 eV. Sorted afterwards, those with a face that is said to be made neutral by a partly filled plane, or with a warning of a field, did no better than predicting no change, and those with a gap of over 6 eV were about 1.2 eV off. The work and the dipole are unchecked. About a fifth of the library was added after this comparison: most of its magnets, ordered alloys and semimetals, every crystal of over 24 atoms, and those with Pr, Nd or a noble gas.", "properties": {"valence offset": {"bar": "missed, with a mean error in a change of 0.92 eV, against a bar of 0.35 and 1.76 for predicting no change", "least_change_taken_as_resolved": "0.95 eV"}, "conduction offset": {"bar": "missed, with a mean error in a change of 0.70 eV, against a bar of 0.35 and 1.42 for predicting no change", "least_change_taken_as_resolved": "0.95 eV"}}}, "known_limit": "Our DFT code often warns that a k-mesh, which is shifted off Γ, lacks the crystal's symmetry. For 107 bulk crystals with that warning, the HSE06 gaps were within 0.1 eV of VASP's. Its effect on the slabs is untested.", "warnings": ["This is the B form of Ta₂O₅, which is made under pressure, and not the form of usual films.", "Nothing tests how far the two crystals would react in time, or whether this interface could be grown. Other faces, endings or oxygen contents can give very different values."], "substrate": {"formula": "HfO2", "space_group": "Pbca", "lattice_lengths_A": [5.037, 9.968, 5.214], "face": "(011)", "cells_in_the_ending": 1, "outer_planes_before_relaxing": "HfO, HfO₂ at 0.4 Å, O₃ at 0.8 Å, HfO at 1.2 Å", "on_the_relaxed_bare_face": "each element's outermost atom lies at a depth of 0.0 Å for O and 0.7 Å for Hf", "hse06_gap_eV": 6.01, "r2scan_rvv10_gap_without_spin_orbit_coupling_eV": 4.88, "spin_orbit_coupling_included": true, "bare_ionisation_energy_eV": 7.67, "bare_electron_affinity_eV": 1.66}, "film": {"formula": "Ta2O5", "space_group": "C2/c", "lattice_lengths_A": [12.798, 4.838, 5.511], "face": "(100)", "cells_in_the_ending": 1, "outer_planes_before_relaxing": "O₂, Ta₂ at 0.8 Å, O₂ at 1.2 Å, O₂ at 2.5 Å", "on_the_relaxed_bare_face": "each element's outermost atom lies at a depth of 0.0 Å for O and 0.7 Å for Ta", "note": "The lattice lengths are the unstrained crystal's, and the bare levels the strained film's.", "hse06_gap_eV": 4.69, "r2scan_rvv10_gap_without_spin_orbit_coupling_eV": 3.68, "spin_orbit_coupling_included": true, "bare_ionisation_energy_eV": 8.73, "bare_electron_affinity_eV": 4.04}, "fit": "2 cells of Ta₂O₅(100) on 1 of HfO₂(011), with [010] along [100], in 56.7 Å² and 180 atoms; the film is strained by +4.1% and +2.1% in the plane and −2.0% along its normal", "values": {"valence_offset_eV": -0.12, "conduction_offset_eV": -1.44, "work_of_separation_J_per_m2": 1.97, "shortest_distance_across_A": 2.02, "interface_dipole_eV": 0.95, "alignment": "between types I and II, as the two valence edges are nearly level"}, "standard_errors": {}, "definitions": {"valence_offset_eV": "The film's valence edge less the substrate's.", "conduction_offset_eV": "The film's conduction edge less the substrate's.", "work_of_separation_J_per_m2": "The energy to part the interface into two relaxed slabs, with the film still strained.", "shortest_distance_across_A": "The shortest distance between an atom of the substrate and one of the film.", "interface_dipole_eV": "How far joining raises the film's levels against the substrate's, from where a common vacuum level puts them."}, "search": ["the learned potential PET-MAD, with D3's dispersion, relaxed 32 placings, and has a work of separation of 1.91 J/m² for this one", "HfO₂ ends, before relaxing and in one cell of its face, in HfO, HfO₂ at 0.4 Å, O₃ at 0.8 Å, HfO at 1.2 Å", "Ta₂O₅ ends, before relaxing and in one cell of its face, in O₂, Ta₂ at 0.8 Å, O₂ at 1.2 Å, O₂ at 2.5 Å"], "other_endings": [], "bonding": "shortest distance across 2.02 Å (O–Hf, the film's atom first); contacts within 1.17 times their covalent radii and 0.7 Å of both atoms' shortest: O–Hf 7.1 per nm² at 2.02–2.52 Å, Ta–O 7.1 per nm² at 2.09–2.51 Å", "structure": {"cell_A": [[5.037, 0.0, 0.0], [0.0, 11.249, 0.0], [0.0, 0.0, 50.4]], "symbols": "Hf O Hf O O O O O O Hf O Hf Hf O Hf O O O O O O Hf O Hf Hf O Hf O O O O O O Hf O Hf Hf O Hf O O O O O O Hf O Hf Hf O Hf O O O O O O Hf O Hf Hf O Hf O O O O O O Hf O Hf Hf O Hf O O O O O O Hf O Hf Hf O Hf O O O O O O Hf O Hf O O Ta Ta O O O O O O Ta Ta O O O O Ta Ta O O O O O O Ta Ta O O O O Ta Ta O O O O O O Ta Ta O O O O Ta Ta O O O O O O Ta Ta O O O O Ta Ta O O O O O O Ta Ta O O O O Ta Ta O O O O O O Ta Ta O O", "substrate_atoms": 96, "positions_from_the_learned_potential_A": [[4.28, 10.66, 7.86], [0.53, 0.67, 7.07], [1.38, 4.96, 7.77], [2.39, 6.56, 7.21], [2.56, 3.29, 7.86], [0.1, 3.3, 7.98], [2.68, 9.3, 8.15], [0.12, 8.84, 8.01], [4.64, 5.66, 8.42], [3.68, 7.47, 8.46], [3.07, 0.69, 8.78], [1.3, 1.78, 8.56], [3.85, 3.84, 9.45], [2.06, 5.07, 9.61], [1.35, 9.25, 9.75], [0.37, 11.08, 9.55], [0.03, 7.66, 10.22], [2.56, 7.58, 10.24], [0.06, 2.3, 10.31], [2.56, 2.43, 10.49], [3.1, 10.03, 10.74], [3.75, 0.72, 10.8], [4.47, 5.0, 11.08], [1.21, 6.14, 11.15], [3.83, 8.39, 11.84], [0.64, 9.46, 11.83], [1.23, 2.57, 12.15], [1.88, 4.49, 12.26], [2.51, 0.84, 12.47], [5.02, 0.79, 12.58], [2.51, 6.88, 12.68], [5.02, 6.82, 12.79], [4.37, 3.17, 13.01], [3.75, 5.11, 13.09], [3.18, 9.52, 13.39], [1.29, 10.56, 13.41], [3.75, 1.52, 14.15], [1.86, 2.56, 14.18], [1.29, 6.97, 14.48], [0.66, 8.91, 14.56], [0.01, 5.26, 14.78], [2.53, 5.2, 14.89], [0.01, 0.05, 14.99], [2.53, 11.24, 15.1], [3.18, 7.59, 15.32], [3.81, 9.52, 15.4], [4.37, 2.69, 15.7], [1.23, 3.73, 15.72], [3.81, 5.94, 16.46], [0.66, 6.98, 16.49], [1.23, 0.14, 16.79], [1.86, 2.08, 16.87], [2.51, 9.67, 17.09], [5.02, 9.62, 17.2], [2.51, 4.47, 17.3], [5.02, 4.41, 17.41], [4.37, 0.75, 17.63], [3.75, 2.69, 17.71], [3.18, 7.11, 18.01], [1.29, 8.15, 18.03], [3.75, 10.35, 18.77], [1.86, 0.14, 18.8], [1.29, 4.56, 19.1], [0.66, 6.49, 19.18], [0.01, 2.84, 19.4], [2.53, 2.78, 19.51], [0.01, 8.88, 19.61], [2.54, 8.81, 19.69], [3.18, 5.16, 19.9], [3.81, 7.08, 20.0], [4.42, 0.23, 20.37], [1.23, 1.28, 20.39], [3.82, 3.49, 21.06], [0.62, 4.62, 21.09], [1.24, 8.99, 21.36], [2.0, 10.87, 21.38], [2.5, 7.29, 21.65], [4.99, 7.27, 21.87], [2.48, 2.1, 21.97], [5.03, 1.95, 22.14], [4.63, 9.79, 22.61], [3.67, 0.37, 22.47], [3.09, 4.68, 22.5], [1.28, 5.8, 22.67], [3.68, 7.93, 23.45], [1.87, 8.94, 23.36], [1.27, 2.13, 23.9], [0.58, 4.13, 23.71], [4.85, 0.68, 24.49], [2.22, 0.33, 23.88], [0.01, 6.59, 24.45], [2.57, 6.42, 24.17], [2.98, 3.08, 24.79], [3.85, 4.84, 24.4], [3.97, 9.18, 25.06], [0.79, 10.11, 24.58], [1.59, 11.11, 43.33], [1.57, 2.68, 43.33], [2.74, 1.28, 42.65], [0.42, 4.09, 42.65], [4.09, 2.7, 42.72], [4.11, 11.13, 42.72], [0.93, 4.07, 40.83], [2.23, 1.25, 40.83], [4.36, 2.2, 39.46], [3.85, 5.01, 39.46], [0.31, 3.68, 39.08], [2.86, 0.87, 39.08], [1.25, 11.19, 38.33], [1.92, 2.75, 38.33], [4.44, 3.88, 37.21], [3.77, 1.07, 37.21], [0.33, 0.14, 36.46], [2.84, 2.95, 36.46], [1.34, 1.6, 36.07], [1.82, 4.41, 36.07], [3.55, 2.5, 34.73], [4.66, 10.94, 34.73], [1.83, 0.6, 33.39], [1.34, 3.41, 33.4], [2.84, 2.07, 33.01], [0.33, 4.88, 33.01], [3.77, 3.95, 32.25], [4.44, 1.14, 32.25], [1.92, 2.27, 31.14], [1.25, 5.08, 31.11], [2.86, 4.15, 30.37], [0.3, 1.34, 30.44], [3.86, 0.0, 30.0], [4.36, 2.81, 30.01], [1.01, 0.99, 28.68], [2.18, 3.74, 28.65], [4.09, 4.81, 26.48], [3.74, 1.97, 27.23], [0.22, 0.84, 27.01], [2.64, 3.49, 26.8], [1.12, 2.35, 26.11], [1.6, 10.73, 26.32], [1.59, 5.49, 43.33], [1.57, 8.3, 43.33], [2.74, 6.9, 42.65], [0.42, 9.71, 42.65], [4.09, 8.32, 42.72], [4.11, 5.51, 42.72], [0.93, 9.69, 40.83], [2.23, 6.88, 40.83], [4.36, 7.83, 39.46], [3.85, 10.64, 39.46], [0.31, 9.31, 39.08], [2.86, 6.5, 39.08], [1.25, 5.57, 38.33], [1.92, 8.38, 38.33], [4.44, 9.5, 37.21], [3.77, 6.69, 37.21], [0.33, 5.76, 36.46], [2.84, 8.57, 36.46], [1.34, 7.23, 36.07], [1.82, 10.04, 36.07], [3.55, 8.13, 34.73], [4.66, 5.32, 34.73], [1.83, 6.23, 33.39], [1.34, 9.04, 33.4], [2.84, 7.69, 33.01], [0.33, 10.5, 33.01], [3.77, 9.57, 32.25], [4.44, 6.76, 32.25], [1.92, 7.87, 31.12], [1.25, 10.7, 31.14], [2.86, 9.76, 30.39], [0.32, 6.94, 30.32], [3.86, 5.62, 29.97], [4.37, 8.44, 30.01], [0.89, 6.62, 28.52], [2.23, 9.32, 28.67], [4.18, 10.53, 27.24], [3.82, 7.5, 27.12], [0.45, 6.57, 26.65], [2.94, 9.15, 26.89], [1.35, 8.19, 26.11], [1.57, 5.11, 26.35]], "relaxed_positions_A": [[4.28, 10.66, 7.86], [0.53, 0.67, 7.07], [1.38, 4.96, 7.77], [2.39, 6.56, 7.21], [2.56, 3.29, 7.86], [0.1, 3.3, 7.98], [2.68, 9.3, 8.15], [0.12, 8.84, 8.01], [4.64, 5.66, 8.42], [3.68, 7.47, 8.46], [3.07, 0.69, 8.78], [1.3, 1.78, 8.56], [3.85, 3.84, 9.45], [2.06, 5.07, 9.61], [1.35, 9.25, 9.75], [0.37, 11.08, 9.55], [0.03, 7.66, 10.22], [2.56, 7.58, 10.24], [0.06, 2.3, 10.31], [2.56, 2.43, 10.49], [3.1, 10.03, 10.74], [3.75, 0.72, 10.8], [4.47, 5.0, 11.08], [1.21, 6.14, 11.15], [3.83, 8.39, 11.84], [0.64, 9.46, 11.83], [1.23, 2.57, 12.15], [1.88, 4.49, 12.26], [2.51, 0.84, 12.47], [5.02, 0.79, 12.58], [2.51, 6.88, 12.68], [5.02, 6.82, 12.79], [4.37, 3.17, 13.01], [3.75, 5.11, 13.09], [3.18, 9.52, 13.39], [1.29, 10.56, 13.41], [3.75, 1.52, 14.15], [1.86, 2.56, 14.18], [1.29, 6.97, 14.48], [0.66, 8.91, 14.56], [0.01, 5.26, 14.78], [2.53, 5.2, 14.89], [0.01, 0.05, 14.99], [2.53, 11.24, 15.1], [3.18, 7.59, 15.32], [3.81, 9.52, 15.4], [4.37, 2.69, 15.7], [1.23, 3.73, 15.72], [3.81, 5.94, 16.46], [0.66, 6.98, 16.49], [1.23, 0.14, 16.79], [1.86, 2.08, 16.87], [2.51, 9.67, 17.09], [5.02, 9.62, 17.2], [2.51, 4.47, 17.3], [5.02, 4.41, 17.41], [4.37, 0.75, 17.63], [3.75, 2.69, 17.71], [3.18, 7.11, 18.01], [1.29, 8.15, 18.03], [3.75, 10.35, 18.77], [1.86, 0.14, 18.8], [1.29, 4.56, 19.1], [0.66, 6.49, 19.18], [0.01, 2.84, 19.4], [2.53, 2.78, 19.51], [0.01, 8.88, 19.61], [2.54, 8.82, 19.69], [3.19, 5.16, 19.9], [3.81, 7.08, 20.0], [4.41, 0.24, 20.37], [1.23, 1.29, 20.38], [3.82, 3.49, 21.06], [0.63, 4.61, 21.09], [1.24, 8.99, 21.36], [1.98, 10.87, 21.38], [2.5, 7.29, 21.64], [4.99, 7.27, 21.87], [2.48, 2.1, 21.97], [5.03, 1.94, 22.15], [4.62, 9.79, 22.6], [3.67, 0.37, 22.46], [3.11, 4.7, 22.49], [1.29, 5.8, 22.66], [3.68, 7.93, 23.44], [1.87, 8.94, 23.35], [1.27, 2.13, 23.9], [0.58, 4.13, 23.71], [4.85, 0.68, 24.52], [2.22, 0.33, 23.87], [0.01, 6.59, 24.45], [2.56, 6.41, 24.17], [2.98, 3.08, 24.76], [3.85, 4.84, 24.4], [3.97, 9.17, 25.06], [0.8, 10.11, 24.57], [1.6, 11.11, 43.31], [1.58, 2.67, 43.31], [2.75, 1.27, 42.63], [0.42, 4.08, 42.63], [4.09, 2.69, 42.7], [4.12, 11.13, 42.7], [0.94, 4.06, 40.82], [2.24, 1.25, 40.82], [4.36, 2.2, 39.45], [3.86, 5.01, 39.45], [0.32, 3.68, 39.06], [2.87, 0.87, 39.06], [1.26, 11.19, 38.31], [1.93, 2.75, 38.31], [4.45, 3.87, 37.2], [3.78, 1.06, 37.2], [0.34, 0.13, 36.44], [2.85, 2.94, 36.44], [1.35, 1.6, 36.06], [1.83, 4.41, 36.06], [3.55, 2.5, 34.72], [4.67, 10.94, 34.72], [1.83, 0.6, 33.38], [1.35, 3.41, 33.38], [2.85, 2.06, 32.99], [0.34, 4.87, 32.99], [3.78, 3.95, 32.24], [4.45, 1.13, 32.24], [1.93, 2.26, 31.12], [1.26, 5.07, 31.1], [2.86, 4.14, 30.36], [0.31, 1.32, 30.41], [3.87, -0.01, 29.99], [4.36, 2.8, 30.0], [1.02, 0.98, 28.66], [2.18, 3.74, 28.64], [4.08, 4.8, 26.47], [3.76, 1.98, 27.22], [0.22, 0.82, 26.99], [2.65, 3.48, 26.8], [1.13, 2.34, 26.1], [1.61, 10.72, 26.32], [1.6, 5.48, 43.31], [1.58, 8.3, 43.31], [2.75, 6.9, 42.63], [0.42, 9.71, 42.63], [4.09, 8.32, 42.7], [4.12, 5.5, 42.7], [0.94, 9.68, 40.82], [2.24, 6.87, 40.82], [4.36, 7.82, 39.45], [3.86, 10.63, 39.45], [0.32, 9.3, 39.06], [2.87, 6.49, 39.06], [1.26, 5.56, 38.31], [1.93, 8.37, 38.31], [4.45, 9.5, 37.2], [3.78, 6.69, 37.2], [0.34, 5.76, 36.44], [2.85, 8.57, 36.44], [1.35, 7.22, 36.06], [1.83, 10.03, 36.06], [3.55, 8.12, 34.72], [4.67, 5.32, 34.72], [1.83, 6.22, 33.38], [1.35, 9.03, 33.38], [2.85, 7.69, 32.99], [0.34, 10.5, 32.99], [3.78, 9.57, 32.24], [4.45, 6.76, 32.24], [1.93, 7.87, 31.1], [1.26, 10.7, 31.12], [2.86, 9.75, 30.37], [0.33, 6.93, 30.31], [3.87, 5.6, 29.96], [4.38, 8.43, 30.0], [0.9, 6.62, 28.51], [2.22, 9.31, 28.66], [4.18, 10.54, 27.24], [3.81, 7.48, 27.12], [0.46, 6.56, 26.63], [2.95, 9.13, 26.88], [1.36, 8.18, 26.1], [1.57, 5.1, 26.34]], "largest_force_eV_per_A": 0.019}, "run_times": ["structure search with the learned potential PET-MAD and D3 (180 atoms): 509 s on 16 vCPUs (AMD EPYC).", "r²SCAN+rVV10 potentials and edges of a bulk crystal in our DFT code, 2 runs (14 to 24 atoms): 9 to 12 s each on 16 vCPUs (Intel Xeon).", "HSE06 band edges of a bulk crystal in our DFT code (24 atoms): 25 s on 60 vCPUs (AMD EPYC).", "HSE06 band edges of a bulk crystal in our DFT code (14 atoms): 10 s on 16 vCPUs (AMD EPYC).", "r²SCAN+rVV10 relaxation of a slab in our DFT code, 3 runs (84 to 180 atoms): 56 to 1,101 s each on 16 vCPUs (AMD EPYC, Intel Xeon).", "r²SCAN+rVV10 single point of a slab in our DFT code, 3 runs (84 to 180 atoms): 27 to 188 s each on 16 vCPUs (AMD EPYC)."]}